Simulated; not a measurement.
{"subject": "Diffusion of Ga along the Σ7 (321)[-111] symmetric tilt boundary of Au (fcc)", "series": ["Solutes and the host's own atoms diffusing along the Σ7 (321)[-111] symmetric tilt boundary of Au (fcc), in which the moving element changes", "Diffusion of Ga along grain boundaries of Au (fcc), in which the boundary changes", "Diffusion of Ga along the Σ7 (321)[-111] symmetric tilt boundary of metals, in which the host changes"], "method": "Plane-wave PAW r²SCAN, at a cutoff of 420 eV, with no spin–orbit coupling, zero-point energy, tunnelling or entropy. The periodic cell has 132 sites and one defect, 9.2 Å from its images. Its size is fixed, as are the atoms at its second boundary, 12.4 Å away. The perfect crystal's cell has 108 sites, and meshes that are about as dense. A learned potential proposed the defect's forms and the hops between them, some of several atoms at once, within about 4.5 Å of the boundary. An optimiser of ours then relaxed on r²SCAN's forces the forms that might be lowest, and the forms and saddles of the lowest routes, aiming at 0.03 eV/Å, on 4 k-points and with a Gaussian smearing of 0.25 eV. Those runs had no spin. For some lesser hop it found only a path that stays under the route's top, and no saddle. Each relaxed hop was traced from end to end, in steps that move no atom by more than about 1 Å, so a short one may have no points but its ends and its top. No frequencies were calculated. Each energy is a single point on 24 k-points, with a search for lower electronic states, extrapolated from a smearing of 0.15 eV. There the program solves a few k-points and interpolates to the rest, and the search's trials take a coarser mesh. The other methods are such single points on r²SCAN's deciding structures, on 24 k-points, scaled to their own volume of Au: PBEsol (330 eV, lengths × 0.9893) and RPBE (330 eV, lengths × 1.0183). Lengths, charges and moments are r²SCAN's. A route is a chain of hops that carries Ga on without end, at least partly along the named direction, and its migration barrier is its highest point over that defect's lowest form. A guest and its vacancy or extra atom travel together, within about half the cell's width, so routes on which they part are left out. Each activation energy counts from the lowest state in its own cell, so where the boundary binds the mover it can have a higher one than the crystal and still carry more. An activation energy adds the cost of forming that defect from the lowest state of Ga in the same cell, with the host's atoms taken from or given to the perfect crystal.", "known_errors": "In random cases without a gap, a second search, twice as hard and on another potential, changed the easiest direction's value by 0.03 eV on average (2% of the mean value), and by over 0.1 eV in 4 of 32, and the other direction's by 0.02 eV on average (1% of the mean value), and by over 0.1 eV in 3 of 32. In tests, mostly of metals' grain boundaries, a new search in a cell of about twice the area changed the easiest direction's value by 0.15 eV on average (8% of the mean value), and by over 0.1 eV in 7 of 12, and the other direction's by 0.13 eV on average (6% of the mean value), and by over 0.1 eV in 3 of 11. One ordered boundary or interface at 0 K isn't a real one, which is more disordered and has many routes.", "lab_check": "This sort missed its lab check, of activation energies in metals. Differences between guests in one metal were off by 0.41 eV, or 148% of their measured size. Differences between metals' self-diffusion were off by 0.50 eV, or 54% of their measured size. Most guests' measurements are of the triple product, which includes segregation, and were compared with the route's top over the guest in the perfect crystal. The median of three of our higher-energy boundaries stood for a polycrystal. Each was taken in its easiest direction, though a real polycrystal needs the harder ones too.", "clean_boundary": {"method": "r²SCAN", "crystal": "fcc", "sigma": 7, "disorientation_deg": 38.21, "energy_J_m2": 0.347, "excess_volume_A": 0.29, "work_of_separation_J_m2": 1.75, "roomiest_hole_radius_A": 2.3, "roomiest_hole_radius_in_the_bulk_A": 2.06, "repeat_in_coincidence_cells": 1, "found_by": "A search of 2,826 trials on interatomic potentials, ranked by the learned PET-MAD, varied the grains' slide, the boundary's number of atoms and its repeat, at the crystal's composition. r²SCAN relaxed the lowest candidates, and this is the lowest of those that ended soundly, or the simplest that ties with it."}, "doubts": ["Some of these results are doubtful; see the notes after them."], "in_the_perfect_crystal": [{"defect": "Ga on a site", "searched": {"PET-MAD": {"starts": 5, "forms": 1}, "r²SCAN": {"forms": 1}}, "forms": [{"form": "A", "Ga": {"neighbours_A": {"Au": [2.88, 2.88, 2.88, 2.88, 2.88, 2.89, 2.89, 2.89, 2.89, 2.89, 2.9, 2.9]}, "next_atom_beyond_those_A": 4.13, "Voronoi_volume_A3": 17.0, "from_the_nearest_Au_site_A": 0.01, "Bader_charge_e": 0.73}, "over_the_lowest_form_eV": {"r²SCAN": 0.0}}], "lowest_form_over_the_lowest_state_of_Ga_here_eV": {"r²SCAN": 0.0, "PBEsol": 0.0, "RPBE": 0.0}}, {"defect": "Ga in place of Au, with one Au vacancy", "searched": {"PET-MAD": {"starts": 20, "forms": 5, "paths": 9}, "r²SCAN": {"forms": 4, "paths": 2}}, "forms": [{"form": "A", "Ga": {"neighbours_A": {"Au": [2.72, 2.72, 2.73, 2.74, 2.89, 2.9, 2.99, 2.99, 2.99, 2.99, 3.04]}, "next_atom_beyond_those_A": 3.96, "Voronoi_volume_A3": 18.1, "from_the_nearest_Au_site_A": 0.21, "Bader_charge_e": 0.75}, "emptiest_Au_site_before_it_was_emptied": {"neighbours_A": {"Au": [2.92, 2.92, 2.92, 2.92, 2.92, 2.92, 2.92, 2.92, 2.92, 2.92, 2.92, 2.92]}, "next_atom_beyond_those_A": 4.12, "Voronoi_volume_A3": 17.5}, "nearest_atom_to_that_site_now_A": 2.71, "Ga_to_that_A": 2.71, "over_the_lowest_form_eV": {"r²SCAN": 0.0}}, {"form": "B", "Ga": {"neighbours_A": {"Au": [2.84, 2.85, 2.85, 2.85, 2.87, 2.87, 2.87, 2.87, 2.92, 2.93, 2.93, 2.93]}, "next_atom_beyond_those_A": 4.13, "Voronoi_volume_A3": 16.9, "from_the_nearest_Au_site_A": 0.07, "Bader_charge_e": 0.75}, "emptiest_Au_site_before_it_was_emptied": {"neighbours_A": {"Au": [2.92, 2.92, 2.92, 2.92, 2.92, 2.92, 2.92, 2.92, 2.92, 2.92, 2.92, 2.92]}, "next_atom_beyond_those_A": 4.12, "Voronoi_volume_A3": 17.5}, "nearest_atom_to_that_site_now_A": 2.84, "Ga_to_that_A": 4.06, "over_the_lowest_form_eV": {"r²SCAN": 0.07}}], "lowest_form_over_the_lowest_state_of_Ga_here_eV": {"r²SCAN": 0.33, "PBEsol": 0.52, "RPBE": 0.24}, "main_hops": [{"hop": 1, "between_forms": ["A", "A"], "atoms_that_move_A": [["Ga", 2.5]], "Ga_at_the_top": {"neighbours_A": {"Au": [2.53, 2.53, 2.53, 2.54]}, "next_atom_beyond_those_A": 3.17, "Voronoi_volume_A3": 20.8, "Bader_charge_e": 0.81}, "top_over_its_two_ends_eV": {"r²SCAN": [0.05, 0.05]}, "top_over_the_lowest_form_eV": {"r²SCAN": 0.05}}, {"hop": 2, "between_forms": ["A", "A"], "atoms_that_move_A": [["Au", 2.71]], "Au_at_the_top": {"neighbours_A": {"Ga": [2.5], "Au": [2.68, 2.72, 2.78, 2.95, 2.96]}, "next_atom_beyond_those_A": 3.35, "Voronoi_volume_A3": 21.5, "Bader_charge_e": -0.13}, "top_over_its_two_ends_eV": {"r²SCAN": [0.29, 0.29]}, "top_over_the_lowest_form_eV": {"r²SCAN": 0.29}}], "lowest_route_in_any_direction": {"hops_in_a_repeat": 4, "repeat_A": 2.91, "highest_hop": 2, "migration_barrier_eV": {"r²SCAN": 0.29, "PBEsol": 0.47, "RPBE": 0.3}}}, {"defect": "Ga as an interstitial, or on a site beside an interstitial Au atom", "not_calculated": "The learned potential put this defect's forms, and any routes that it found, over 1 eV above another's."}], "at_the_boundary": [{"defect": "Ga on a site", "searched": {"PET-MAD": {"starts": 24, "forms": 8}, "r²SCAN": {"forms": 2}}, "forms": [{"form": "A", "Ga": {"height_A": 0.64, "neighbours_A": {"Au": [2.61, 2.63, 2.66, 2.69, 2.73, 2.73, 2.76, 2.78, 2.91]}, "next_atom_beyond_those_A": 3.81, "Voronoi_volume_A3": 16.3, "from_the_nearest_Au_site_A": 0.11, "Bader_charge_e": 0.79}, "over_the_lowest_form_eV": {"r²SCAN": 0.0}}, {"form": "B", "Ga": {"height_A": 0.96, "neighbours_A": {"Au": [2.58, 2.59, 2.65, 2.75, 2.76, 2.8, 2.84, 3.0]}, "next_atom_beyond_those_A": 3.24, "Voronoi_volume_A3": 17.6, "from_the_nearest_Au_site_A": 0.2, "Bader_charge_e": 0.79}, "over_the_lowest_form_eV": {"r²SCAN": 0.12}}], "lowest_form_over_the_lowest_state_of_Ga_here_eV": {"r²SCAN": 0.0, "PBEsol": 0.0, "RPBE": 0.0}}, {"defect": "Ga in place of Au, with one Au vacancy", "searched": {"PET-MAD": {"starts": 283, "forms": 296, "paths": 1270}, "r²SCAN": {"forms": 24, "paths": 19, "further_tops_looked_at": 38}}, "forms": [{"form": "A", "Ga": {"height_A": 0.59, "neighbours_A": {"Au": [2.61, 2.62, 2.64, 2.65, 2.68, 2.71, 2.77, 2.84, 2.97]}, "next_atom_beyond_those_A": 3.71, "Voronoi_volume_A3": 16.2, "from_the_nearest_Au_site_A": 0.2, "Bader_charge_e": 0.81}, "emptiest_Au_site_before_it_was_emptied": {"height_A": 0.6, "neighbours_A": {"Au": [2.72, 2.79, 2.79, 2.8, 2.82, 2.82, 2.82, 2.84, 2.91]}, "next_atom_beyond_those_A": 3.77, "Voronoi_volume_A3": 18.0}, "nearest_atom_to_that_site_now_A": 1.99, "Ga_to_that_A": 3.57, "over_the_lowest_form_eV": {"r²SCAN": 0.0}}, {"form": "B", "Ga": {"height_A": 0.63, "neighbours_A": {"Au": [2.63, 2.68, 2.68, 2.68, 2.7, 2.71, 2.72, 2.79, 2.82]}, "next_atom_beyond_those_A": 3.7, "Voronoi_volume_A3": 16.2, "from_the_nearest_Au_site_A": 0.16, "Bader_charge_e": 0.8}, "emptiest_Au_site_before_it_was_emptied": {"height_A": 0.6, "neighbours_A": {"Au": [2.72, 2.79, 2.79, 2.8, 2.82, 2.82, 2.82, 2.84, 2.91]}, "next_atom_beyond_those_A": 3.77, "Voronoi_volume_A3": 18.0}, "nearest_atom_to_that_site_now_A": 1.88, "Ga_to_that_A": 3.88, "host_atoms_well_off_their_sites": 1, "over_the_lowest_form_eV": {"r²SCAN": 0.02}}, {"form": "C", "Ga": {"height_A": 0.59, "neighbours_A": {"Au": [2.59, 2.62, 2.65, 2.66, 2.68, 2.69, 2.74, 2.77, 2.86]}, "next_atom_beyond_those_A": 3.8, "Voronoi_volume_A3": 15.8, "from_the_nearest_Au_site_A": 0.16, "Bader_charge_e": 0.81}, "emptiest_Au_site_before_it_was_emptied": {"height_A": 0.6, "neighbours_A": {"Au": [2.72, 2.79, 2.79, 2.8, 2.82, 2.82, 2.82, 2.84, 2.91]}, "next_atom_beyond_those_A": 3.77, "Voronoi_volume_A3": 18.0}, "nearest_atom_to_that_site_now_A": 1.94, "Ga_to_that_A": 3.77, "host_atoms_well_off_their_sites": 1, "over_the_lowest_form_eV": {"r²SCAN": 0.03}}, {"form": "D", "Ga": {"height_A": 0.61, "neighbours_A": {"Au": [2.6, 2.62, 2.64, 2.71, 2.72, 2.75, 2.78, 2.87]}, "next_atom_beyond_those_A": 3.78, "Voronoi_volume_A3": 18.1, "from_the_nearest_Au_site_A": 0.24, "Bader_charge_e": 0.77}, "emptiest_Au_site_before_it_was_emptied": {"height_A": 1.0, "neighbours_A": {"Au": [2.72, 2.79, 2.8, 2.87, 2.87, 2.88, 2.9, 2.99, 3.0, 3.15]}, "next_atom_beyond_those_A": 3.52, "Voronoi_volume_A3": 18.9}, "nearest_atom_to_that_site_now_A": 2.34, "Ga_to_that_A": 2.56, "over_the_lowest_form_eV": {"r²SCAN": 0.21}}, {"form": "E", "Ga": {"height_A": 0.82, "neighbours_A": {"Au": [2.59, 2.64, 2.65, 2.66, 2.76, 2.79, 2.8]}, "next_atom_beyond_those_A": 3.34, "Voronoi_volume_A3": 18.4, "from_the_nearest_Au_site_A": 0.57, "Bader_charge_e": 0.79}, "emptiest_Au_site_before_it_was_emptied": {"height_A": 0.6, "neighbours_A": {"Au": [2.72, 2.79, 2.79, 2.8, 2.82, 2.82, 2.82, 2.84, 2.91]}, "next_atom_beyond_those_A": 3.77, "Voronoi_volume_A3": 18.0}, "nearest_atom_to_that_site_now_A": 2.02, "Ga_to_that_A": 2.25, "host_atoms_well_off_their_sites": 1, "over_the_lowest_form_eV": {"r²SCAN": 0.22}}, {"form": "F", "Ga": {"height_A": 1.18, "neighbours_A": {"Au": [2.56, 2.59, 2.61, 2.64, 2.72, 2.76, 3.03, 3.25, 3.28]}, "next_atom_beyond_those_A": 3.73, "Voronoi_volume_A3": 18.5, "from_the_nearest_Au_site_A": 0.2, "Bader_charge_e": 0.8}, "emptiest_Au_site_before_it_was_emptied": {"height_A": 2.65, "neighbours_A": {"Au": [2.82, 2.82, 2.86, 2.87, 2.88, 2.89, 2.91, 2.93, 2.93, 2.96, 2.97]}, "next_atom_beyond_those_A": 3.86, "Voronoi_volume_A3": 18.1}, "nearest_atom_to_that_site_now_A": 2.63, "Ga_to_that_A": 2.83, "over_the_lowest_form_eV": {"r²SCAN": 0.27}}, {"form": "G", "Ga": {"height_A": 0.92, "neighbours_A": {"Au": [2.56, 2.58, 2.66, 2.68, 2.7, 2.75, 2.87, 3.08]}, "next_atom_beyond_those_A": 3.39, "Voronoi_volume_A3": 17.7, "from_the_nearest_Au_site_A": 0.32, "Bader_charge_e": 0.81}, "emptiest_Au_site_before_it_was_emptied": {"height_A": 2.01, "neighbours_A": {"Au": [2.82, 2.84, 2.86, 2.9, 2.91, 2.93, 2.95, 2.97, 2.97, 2.97, 3.0]}, "next_atom_beyond_those_A": 3.52, "Voronoi_volume_A3": 18.5}, "nearest_atom_to_that_site_now_A": 2.6, "Ga_to_that_A": 3.67, "over_the_lowest_form_eV": {"r²SCAN": 0.29}}], "lowest_form_over_the_lowest_state_of_Ga_here_eV": {"r²SCAN": 0.31, "PBEsol": 0.36, "RPBE": 0.24}, "main_hops": [{"hop": 1, "between_forms": ["E", "D"], "atoms_that_move_A": [["Ga", 2.02]], "Ga_at_the_top": {"height_A": 0.53, "neighbours_A": {"Au": [2.53, 2.57, 2.62, 2.7, 2.72, 2.78]}, "next_atom_beyond_those_A": 3.41, "Voronoi_volume_A3": 18.9, "Bader_charge_e": 0.79}, "top_over_its_two_ends_eV": {"r²SCAN": [0.11, 0.11]}, "top_over_the_lowest_form_eV": {"r²SCAN": 0.32}}, {"hop": 2, "between_forms": ["one that isn't listed", "one that isn't listed"], "atoms_that_move_A": [["Au", 2.56]], "Au_at_the_top": {"height_A": 1.57, "neighbours_A": {"Ga": [2.72], "Au": [2.75, 2.79, 2.8, 2.81, 2.82, 3.02]}, "next_atom_beyond_those_A": 3.41, "Voronoi_volume_A3": 21.3, "Bader_charge_e": -0.08}, "top_over_the_lowest_form_eV": {"r²SCAN": 0.34}}, {"hop": 3, "between_forms": ["one that isn't listed", "F"], "atoms_that_move_A": [["Au", 2.39], ["Ga", 0.97]], "Ga_at_the_top": {"height_A": 0.82, "neighbours_A": {"Au": [2.49, 2.54, 2.6, 2.65, 2.78, 2.79, 3.04]}, "next_atom_beyond_those_A": 3.16, "Voronoi_volume_A3": 17.4, "Bader_charge_e": 0.82}, "top_over_the_lowest_form_eV": {"r²SCAN": 0.39}}, {"hop": 4, "between_forms": ["G", "F"], "atoms_that_move_A": [["Au", 2.73]], "Au_at_the_top": {"height_A": 1.95, "neighbours_A": {"Au": [2.72, 2.8, 2.82, 2.83, 2.83, 3.05], "Ga": [2.88]}, "next_atom_beyond_those_A": 3.4, "Voronoi_volume_A3": 21.8, "Bader_charge_e": -0.04}, "top_over_its_two_ends_eV": {"r²SCAN": [0.15, 0.17]}, "top_over_the_lowest_form_eV": {"r²SCAN": 0.44}}], "lowest_route_along_[-111]": {"hops_in_a_repeat": 14, "repeat_A": {"[-111]": 2.38, "[1-45]": 4.45}, "highest_hop": 4, "migration_barrier_eV": {"r²SCAN": 0.44, "PBEsol": 0.63, "RPBE": 0.37}}, "lowest_route_along_[1-45]": {"hops_in_a_repeat": 14, "repeat_A": {"[-111]": 2.38, "[1-45]": 4.45}, "highest_hop": 4, "migration_barrier_eV": {"r²SCAN": 0.44, "PBEsol": 0.63, "RPBE": 0.37}}}, {"defect": "Ga as an interstitial, or on a site beside an interstitial Au atom", "searched": {"PET-MAD": {"starts": 168, "forms": 43, "paths": 854}, "r²SCAN": {"forms": 7, "paths": 6, "further_tops_looked_at": 40}}, "forms": [{"form": "A", "Ga": {"height_A": 0.56, "neighbours_A": {"Au": [2.53, 2.54, 2.58, 2.59, 2.6, 2.63, 2.72, 2.73, 2.8]}, "next_atom_beyond_those_A": 3.51, "Voronoi_volume_A3": 14.5, "from_the_nearest_Au_site_A": 2.22, "Bader_charge_e": 0.85}, "over_the_lowest_form_eV": {"r²SCAN": 0.0}}, {"form": "B", "Ga": {"height_A": 0.81, "neighbours_A": {"Au": [2.53, 2.56, 2.62, 2.63, 2.7, 2.73]}, "next_atom_beyond_those_A": 3.02, "Voronoi_volume_A3": 16.8, "from_the_nearest_Au_site_A": 0.28, "Bader_charge_e": 0.8}, "Au_atom_farthest_off_a_site": {"height_A": 0.55, "neighbours_A": {"Ga": [2.53], "Au": [2.67, 2.68, 2.68, 2.69, 2.76, 2.76, 2.84, 2.96]}, "next_atom_beyond_those_A": 3.51, "Voronoi_volume_A3": 16.0, "from_the_nearest_Au_site_A": 2.26}, "Ga_to_that_A": 2.53, "host_atoms_well_off_their_sites": 1, "over_the_lowest_form_eV": {"r²SCAN": 0.45}}, {"form": "C", "Ga": {"height_A": 1.41, "neighbours_A": {"Au": [2.52, 2.58, 2.59, 2.66, 2.69, 2.76, 2.79, 3.0, 3.18, 3.28]}, "next_atom_beyond_those_A": 3.66, "Voronoi_volume_A3": 16.7, "from_the_nearest_Au_site_A": 0.5, "Bader_charge_e": 0.82}, "Au_atom_farthest_off_a_site": {"height_A": 0.42, "neighbours_A": {"Ga": [2.52], "Au": [2.68, 2.68, 2.69, 2.75, 2.76, 2.76, 2.79, 2.94]}, "next_atom_beyond_those_A": 3.55, "Voronoi_volume_A3": 16.1, "from_the_nearest_Au_site_A": 2.18}, "Ga_to_that_A": 2.52, "host_atoms_well_off_their_sites": 1, "over_the_lowest_form_eV": {"r²SCAN": 0.45}}, {"form": "D", "Ga": {"height_A": 2.04, "neighbours_A": {"Au": [2.51, 2.52, 2.53, 2.58, 2.68, 2.78, 2.99]}, "next_atom_beyond_those_A": 3.26, "Voronoi_volume_A3": 17.1, "from_the_nearest_Au_site_A": 1.16, "Bader_charge_e": 0.84}, "Au_atom_farthest_off_a_site": {"height_A": 0.1, "neighbours_A": {"Ga": [2.53], "Au": [2.69, 2.74, 2.79, 2.79, 2.89, 2.9, 2.94, 2.97, 3.27]}, "next_atom_beyond_those_A": 3.62, "Voronoi_volume_A3": 17.5, "from_the_nearest_Au_site_A": 1.66}, "Ga_to_that_A": 2.53, "host_atoms_well_off_their_sites": 4, "over_the_lowest_form_eV": {"r²SCAN": 0.64}}], "lowest_form_over_the_lowest_state_of_Ga_here_eV": {"r²SCAN": 0.27, "PBEsol": 0.38, "RPBE": 0.25}, "main_hops": [{"hop": 1, "between_forms": ["A", "C"], "atoms_that_move_A": [["Ga", 2.6], ["Au", 2.27]], "Ga_at_the_top": {"height_A": 1.1, "neighbours_A": {"Au": [2.48, 2.51, 2.53, 2.69, 2.72, 2.82, 2.97]}, "next_atom_beyond_those_A": 3.37, "Voronoi_volume_A3": 17.4, "Bader_charge_e": 0.83}, "top_over_its_two_ends_eV": {"r²SCAN": [0.56, 0.11]}, "top_over_the_lowest_form_eV": {"r²SCAN": 0.56}}, {"hop": 2, "between_forms": ["A", "B"], "atoms_that_move_A": [["Ga", 2.72], ["Au", 2.14]], "Ga_at_the_top": {"height_A": 0.7, "neighbours_A": {"Au": [2.48, 2.54, 2.57, 2.58, 2.59, 2.71, 2.75, 3.01]}, "next_atom_beyond_those_A": 3.36, "Voronoi_volume_A3": 16.1, "Bader_charge_e": 0.84}, "top_over_its_two_ends_eV": {"r²SCAN": [0.61, 0.16]}, "top_over_the_lowest_form_eV": {"r²SCAN": 0.61}}, {"hop": 3, "between_forms": ["D", "one that isn't listed"], "atoms_that_move_A": [["Au", 2.72], ["Ga", 1.45], ["Au", 1.26], ["Au", 1.18], ["Au", 0.93], ["Au", 0.81]], "Ga_at_the_top": {"height_A": 2.04, "neighbours_A": {"Au": [2.51, 2.52, 2.53, 2.58, 2.68, 2.78, 2.99]}, "next_atom_beyond_those_A": 3.26, "Voronoi_volume_A3": 17.1, "Bader_charge_e": 0.84}, "top": "Its higher end, as no barrier was found between the two.", "top_over_the_lowest_form_eV": {"r²SCAN": 0.64}}, {"hop": 4, "between_forms": ["D", "C"], "atoms_that_move_A": [["Ga", 1.77], ["Au", 1.52], ["Au", 0.88]], "Ga_at_the_top": {"height_A": 1.65, "neighbours_A": {"Au": [2.47, 2.48, 2.63, 2.7, 2.71, 2.76, 2.79, 2.83, 2.93]}, "next_atom_beyond_those_A": 3.47, "Voronoi_volume_A3": 15.9, "Bader_charge_e": 0.83}, "top": "A saddle that converged only to 0.23 eV/Å.", "top_over_its_two_ends_eV": {"r²SCAN": [0.05, 0.24]}, "top_over_the_lowest_form_eV": {"r²SCAN": 0.69}}, {"hop": 5, "between_forms": ["A", "B"], "atoms_that_move_A": [["Ga", 2.67], ["Au", 2.23]], "Ga_at_the_top": {"height_A": 0.34, "neighbours_A": {"Au": [2.5, 2.51, 2.53, 2.54, 2.61]}, "next_atom_beyond_those_A": 2.95, "Voronoi_volume_A3": 16.1, "Bader_charge_e": 0.83}, "top_over_its_two_ends_eV": {"r²SCAN": [0.72, 0.28]}, "top_over_the_lowest_form_eV": {"r²SCAN": 0.72}}], "lowest_route_along_[-111]": {"highest_hop": 4, "migration_barrier_eV": {"r²SCAN": 0.69, "PBEsol": 0.81, "RPBE": 0.57}}, "lowest_route_along_[1-45]": {"hops_in_a_repeat": 2, "repeat_A": {"[-111]": 2.38, "[1-45]": 4.46}, "highest_hop": 5, "migration_barrier_eV": {"r²SCAN": 0.72, "PBEsol": 0.87, "RPBE": 0.6}}}], "result": {"in the perfect crystal": {"carried_in_r²SCAN_by": "Ga in place of Au, with one Au vacancy", "activation_energy_eV": {"r²SCAN": 0.63, "PBEsol": 0.99, "RPBE": 0.54}}, "along [-111]": {"carried_in_r²SCAN_by": "Ga in place of Au, with one Au vacancy", "activation_energy_eV": {"r²SCAN": 0.75, "PBEsol": 0.98, "RPBE": 0.62}}, "along [1-45]": {"carried_in_r²SCAN_by": "Ga in place of Au, with one Au vacancy", "activation_energy_eV": {"r²SCAN": 0.75, "PBEsol": 0.98, "RPBE": 0.62}}, "segregation_energy_eV_negative_if_bound": {"r²SCAN": -0.55, "PBEsol": -0.57, "RPBE": -0.43}, "easiest_top_over_the_lowest_state_in_the_perfect_crystal_eV": {"r²SCAN": 0.2, "PBEsol": 0.42, "RPBE": 0.18}, "easiest_direction_less_the_perfect_crystal_eV": {"r²SCAN": 0.12, "PBEsol": 0.0, "RPBE": 0.08}, "agreement": "In r²SCAN and RPBE the activation energy is higher along the boundary. In PBEsol the difference is within 0.05 eV of zero. They span 0.12 eV, or 100% of the largest.", "with_the_segregation_energy_counted": {"about": "That difference plus the segregation energy is the change in the activation energy of the flux of Ga, while it's dilute and in equilibrium with the perfect crystal. A strongly bound one soon fills its sites, and then gains less.", "easiest_direction_less_the_perfect_crystal_eV": {"r²SCAN": -0.43, "PBEsol": -0.57, "RPBE": -0.35}, "agreement": "The methods agree on the sign. In r²SCAN, PBEsol and RPBE that flux has a lower activation energy along the boundary. They span 0.22 eV, or 39% of the largest."}, "log10_rates": {"about": "The common logarithm of (kT/h) exp(−E/kT), per second, with that activation energy as E. The prefactor is assumed, and entropies and correlation are left out, so it may be off by a few powers of ten.", "at_100_C": {"easiest direction": {"r²SCAN": 2.8, "PBEsol": -0.3, "RPBE": 4.5, "spread": 4.8}, "perfect crystal": {"r²SCAN": 4.4, "PBEsol": -0.5, "RPBE": 5.6, "spread": 6.1}}, "at_400_C": {"easiest direction": {"r²SCAN": 7.5, "PBEsol": 5.8, "RPBE": 8.5, "spread": 2.7}, "perfect crystal": {"r²SCAN": 8.4, "PBEsol": 5.7, "RPBE": 9.1, "spread": 3.4}}}}, "structures": {"of": "Ga in place of Au, with one Au vacancy, at the boundary, relaxed in r²SCAN", "cell_A": [[9.5251, -4.4549, 0.0], [2.3813, 8.9099, 0.0], [0.0, 0.0, 24.8377]], "boundary_at_z_A": 12.42, "symbols": "Au Au Au Au Au Au Au Au Au Au Au Au Au Au Au Au Au Au Au Au Au Au Au Au Au Au Au Au Au Au Au Au Au Au Au Au Au Au Au Au Au Au Au Au Au Au Au Au Au Au Au Au Au Au Au Au Au Au Au Au Au Au Au Au Au Au Au Au Au Au Au Au Au Au Au Au Au Au Au Au Au Au Au Au Au Au Au Au Au Au Au Au Au Au Au Au Au Au Au Au Au Au Au Au Au Au Au Au Au Au Au Au Au Au Au Au Au Au Au Au Au Au Au Au Au Au Au Au Au Au Ga", "lowest_form_A": [[4.02, 5.6, 0.6], [1.84, 7.3, 1.0], [1.71, 4.18, 1.45], [-1.86, 4.18, 23.39], [0.65, 2.84, 23.84], [0.44, 5.6, 24.24], [11.16, 5.6, 0.6], [8.98, 7.3, 1.0], [8.85, 4.18, 1.45], [5.28, 4.18, 23.39], [7.79, 2.84, 23.84], [7.59, 5.6, 24.24], [8.78, 10.05, 0.6], [6.6, 11.75, 1.0], [6.47, 8.64, 1.45], [2.9, 8.64, 23.39], [5.41, 7.3, 23.84], [5.21, 10.05, 24.24], [-0.59, 5.86, 2.02], [-0.58, 3.06, 2.67], [4.19, 4.63, 3.27], [1.81, 6.19, 3.71], [1.82, 3.33, 4.29], [-0.54, 4.95, 4.86], [-0.56, 2.07, 5.43], [1.84, 8.11, 5.98], [1.84, 5.25, 6.52], [1.86, 2.36, 7.08], [-0.55, 3.97, 7.62], [4.21, 5.57, 8.22], [1.86, 7.16, 8.79], [1.85, 4.2, 9.22], [-0.53, 5.87, 9.77], [-0.5, 3.1, 10.5], [4.36, 4.63, 11.11], [1.82, 5.89, 11.46], [-1.74, 3.51, 13.01], [0.52, 1.8, 13.21], [0.66, 4.72, 13.8], [2.99, 3.07, 14.33], [2.95, 5.86, 15.01], [-1.85, 4.39, 15.61], [0.54, 2.77, 16.04], [0.55, 5.6, 16.65], [2.95, 3.98, 17.17], [2.94, 6.86, 17.78], [0.56, 0.83, 18.34], [0.57, 3.68, 18.85], [0.57, 6.55, 19.41], [2.98, 4.96, 19.96], [-1.79, 3.35, 20.54], [0.58, 1.74, 21.13], [0.6, 4.63, 21.58], [2.98, 3.07, 22.17], [2.98, 5.86, 22.81], [6.55, 5.86, 2.02], [6.56, 3.06, 2.67], [11.34, 4.63, 3.26], [8.95, 6.18, 3.7], [8.97, 3.34, 4.27], [6.59, 4.95, 4.86], [6.58, 2.09, 5.42], [8.97, 8.1, 5.96], [8.96, 5.26, 6.49], [8.99, 2.4, 7.03], [6.58, 3.98, 7.66], [11.37, 5.6, 8.16], [9.0, 7.18, 8.75], [8.99, 4.3, 9.2], [6.59, 5.88, 9.83], [6.69, 3.13, 10.6], [11.49, 4.78, 10.87], [8.91, 6.1, 11.45], [9.32, 3.32, 11.84], [7.36, 1.92, 13.18], [7.7, 4.72, 13.72], [10.02, 3.04, 14.48], [10.08, 5.89, 14.95], [5.33, 4.28, 15.43], [7.65, 2.74, 15.99], [7.69, 5.57, 16.61], [10.06, 4.0, 17.21], [10.08, 6.86, 17.76], [7.71, 0.82, 18.33], [7.71, 3.66, 18.84], [7.71, 6.53, 19.39], [10.11, 4.96, 19.97], [5.35, 3.34, 20.53], [7.72, 1.74, 21.12], [7.73, 4.63, 21.58], [10.12, 3.07, 22.17], [10.12, 5.86, 22.81], [4.18, 10.31, 2.03], [4.18, 7.52, 2.68], [8.95, 9.08, 3.26], [6.57, 10.64, 3.71], [6.58, 7.79, 4.28], [4.22, 9.4, 4.88], [4.2, 6.53, 5.45], [6.59, 12.57, 6.0], [6.59, 9.72, 6.5], [6.59, 6.84, 7.05], [4.2, 8.44, 7.69], [8.98, 10.06, 8.14], [6.68, 11.63, 8.87], [6.61, 8.78, 9.2], [4.38, 10.34, 10.0], [4.25, 7.47, 10.51], [9.01, 9.24, 10.86], [6.83, 10.84, 12.05], [6.76, 7.93, 11.84], [2.95, 7.83, 13.02], [5.25, 6.12, 13.3], [5.28, 9.15, 13.88], [7.68, 7.49, 14.43], [7.64, 10.33, 14.92], [2.91, 8.83, 15.62], [5.3, 7.16, 16.07], [5.31, 10.05, 16.65], [7.68, 8.44, 17.2], [7.72, 11.32, 17.72], [5.33, 5.26, 18.3], [5.33, 8.11, 18.86], [5.34, 11.0, 19.39], [7.74, 9.41, 19.96], [2.97, 7.8, 20.55], [5.34, 6.19, 21.13], [5.36, 9.09, 21.57], [7.74, 7.53, 22.16], [7.74, 10.32, 22.81], [2.14, 3.32, 11.83]], "top_of_the_easiest_route_A": [[4.02, 5.6, 0.6], [1.84, 7.3, 1.0], [1.71, 4.18, 1.45], [-1.86, 4.18, 23.39], [0.65, 2.84, 23.84], [0.44, 5.6, 24.24], [11.16, 5.6, 0.6], [8.98, 7.3, 1.0], [8.85, 4.18, 1.45], [5.28, 4.18, 23.39], [7.79, 2.84, 23.84], [7.59, 5.6, 24.24], [8.78, 10.05, 0.6], [6.6, 11.75, 1.0], [6.47, 8.64, 1.45], [2.9, 8.64, 23.39], [5.41, 7.3, 23.84], [5.21, 10.05, 24.24], [-0.6, 5.86, 2.01], [-0.59, 3.08, 2.66], [4.2, 4.64, 3.26], [1.8, 6.21, 3.68], [1.83, 3.36, 4.25], [-0.55, 4.98, 4.86], [-0.57, 2.13, 5.41], [1.82, 8.17, 5.95], [1.84, 5.32, 6.43], [1.84, 2.45, 6.99], [-0.54, 4.07, 7.65], [4.24, 5.66, 8.11], [1.81, 7.26, 8.75], [1.91, 4.38, 9.1], [-0.54, 4.36, 10.46], [4.25, 4.85, 10.93], [1.8, 3.49, 11.78], [-1.65, 3.33, 12.86], [0.51, 1.59, 13.33], [0.55, 4.64, 13.97], [2.92, 2.98, 14.35], [2.88, 5.8, 15.01], [-1.87, 4.27, 15.6], [0.53, 2.65, 16.09], [0.52, 5.54, 16.71], [2.9, 3.93, 17.21], [2.93, 6.82, 17.78], [0.56, 0.77, 18.32], [0.55, 3.62, 18.88], [0.55, 6.52, 19.42], [2.97, 4.93, 19.98], [-1.8, 3.32, 20.56], [0.58, 1.72, 21.14], [0.59, 4.62, 21.59], [2.98, 3.06, 22.17], [2.97, 5.86, 22.82], [6.56, 5.86, 2.02], [6.57, 3.07, 2.68], [11.33, 4.65, 3.25], [8.95, 6.22, 3.72], [8.97, 3.36, 4.27], [6.61, 4.97, 4.86], [6.62, 2.1, 5.46], [8.99, 8.17, 6.05], [8.98, 5.33, 6.5], [9.02, 2.43, 7.09], [6.62, 4.0, 7.61], [11.34, 5.7, 8.15], [9.14, 7.34, 8.99], [9.03, 4.37, 9.18], [6.61, 5.95, 9.69], [6.74, 3.23, 10.46], [11.38, 5.04, 10.91], [8.76, 5.98, 11.51], [9.35, 3.19, 11.72], [5.45, 3.33, 12.95], [7.68, 1.68, 13.34], [7.75, 4.66, 13.8], [10.02, 3.01, 14.48], [10.05, 5.85, 14.95], [5.28, 4.25, 15.6], [7.65, 2.69, 16.08], [7.68, 5.54, 16.62], [10.06, 3.97, 17.22], [10.07, 6.82, 17.77], [7.69, 0.78, 18.34], [7.7, 3.64, 18.87], [7.7, 6.51, 19.4], [10.11, 4.94, 19.98], [5.34, 3.32, 20.55], [7.72, 1.72, 21.14], [7.73, 4.62, 21.58], [10.12, 3.07, 22.17], [10.12, 5.86, 22.82], [4.18, 10.32, 2.01], [4.19, 7.53, 2.65], [8.96, 9.1, 3.28], [6.58, 10.66, 3.71], [6.6, 7.82, 4.27], [4.22, 9.44, 4.82], [4.2, 6.58, 5.39], [6.61, 12.6, 5.97], [6.62, 9.78, 6.49], [6.63, 6.91, 7.0], [4.22, 8.5, 7.56], [9.1, 10.13, 8.29], [6.68, 11.67, 8.82], [6.64, 8.82, 9.16], [4.17, 10.42, 9.7], [4.14, 7.64, 10.36], [8.79, 9.44, 11.08], [6.25, 10.56, 11.53], [6.63, 7.78, 11.78], [2.81, 7.64, 12.84], [5.17, 6.1, 13.36], [5.28, 9.05, 13.86], [7.7, 7.45, 14.35], [7.66, 10.24, 14.96], [2.9, 8.69, 15.57], [5.3, 7.13, 16.07], [5.3, 9.99, 16.64], [7.67, 8.39, 17.19], [7.69, 11.26, 17.77], [5.32, 5.23, 18.32], [5.32, 8.08, 18.86], [5.32, 10.96, 19.41], [7.72, 9.39, 19.98], [2.97, 7.78, 20.56], [5.34, 6.17, 21.13], [5.35, 9.07, 21.58], [7.74, 7.52, 22.17], [7.73, 10.31, 22.82], [1.71, 6.02, 11.15]]}, "notes_on_the_results": {"doubts": ["For Ga as an interstitial, or on a site beside an interstitial Au atom, at the boundary: at its highest point along [1-45] the two sides have sheared by 0.4 Å, which one defect couldn't do to a wide boundary, so that barrier may depend on the cell's width."]}, "run_times": ["search for forms and paths on the learned potential PET-MAD, 29 runs (107 to 133 atoms): 3 to 1,241 s each on 8 vCPUs (AMD EPYC, Intel Xeon).", "search for forms and paths on the learned potential PET-MAD, 2 runs (131 to 133 atoms): 4,360 to 5,738 s each on 16 vCPUs (AMD EPYC).", "r²SCAN relaxations of forms, paths and saddles in the DFT code, 98 runs (107 to 133 atoms): 46 to 24,990 s each on 8 vCPUs (AMD EPYC, Intel Xeon).", "r²SCAN single point, with a search for lower electronic states, in the DFT code, 20 runs (107 to 132 atoms): 29 to 40 s each on one H200.", "PBEsol stresses of the perfect crystal, for its lattice, in the DFT code (1 atoms): 5 s on 16 vCPUs (AMD EPYC).", "PBEsol single point, with a search for lower electronic states, in the DFT code, 10 runs (107 to 132 atoms): 18 to 28 s each on one H200.", "RPBE stresses of the perfect crystal, for its lattice, in the DFT code (1 atoms): 8 s on 16 vCPUs (AMD EPYC).", "RPBE single point, with a search for lower electronic states, in the DFT code, 10 runs (107 to 132 atoms): 15 to 28 s each on one H200.", "r²SCAN single point, with a search for lower electronic states, in the DFT code, 5 runs (133 atoms): 32 to 43 s each on one H100.", "r²SCAN single point, with a search for lower electronic states, in the DFT code, 3 runs (133 atoms): 766 to 1,014 s each on 16 vCPUs (AMD EPYC, Intel Xeon).", "PBEsol single point, with a search for lower electronic states, in the DFT code, 4 runs (133 atoms): 359 to 1,232 s each on 16 vCPUs (AMD EPYC, Intel Xeon).", "RPBE single point, with a search for lower electronic states, in the DFT code, 4 runs (133 atoms): 527 to 691 s each on 16 vCPUs (Intel Xeon)."]}